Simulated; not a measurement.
{"title": "Diffusion of Ru through hexagonal MoC, as an interstitial", "series": ["Guests in hexagonal MoC, between the sites", "Ru in conducting carbides, between the sites"], "method": "Plane-wave PAW DFT in our DFT code, in a neutral periodic cell of the ideal crystal, of fixed size, at 0 K, with no zero-point energy or spin–orbit coupling. The learned potential PET-OMat-S 1.0 proposed starting structures, and gives none of the values. r²SCAN relaxed them with quicker settings: a 2×2×2 k-mesh, a smearing of 0.2 eV, coarser grids, larger cores for a host's late metals, and plane waves that fade out around 390 eV. r²SCAN's energies are single points at those structures, on a 6×6×6 mesh (interpolated from a coarser one) with that cutoff at 450 eV and a search for lower electronic and magnetic states, and are extrapolated from a smearing of 0.1 eV to none. PBEsol, RPBE and optB86b-vdW gave single points on the coarse mesh, with spin only where r²SCAN has moments and with those structures stretched to each one's own lattice, and take r²SCAN's correction for the mesh. HSE06 did likewise at r²SCAN's lattice, for r²SCAN's lowest form and highest saddle alone, though a hybrid on so coarse a mesh is unreliable in a conductor. As a second code, VASP repeated r²SCAN's single points on the coarse mesh, at 600 eV and with its own PAW datasets, and takes the same correction. It's left out where its run seems to have lost the guest's moment, or didn't converge.", "search": "The potential found 17 forms and tried 130 paths between them. r²SCAN then made 46 relaxations, screened the saddles that could matter by single points, and made 40 climbing-image elastic bands, from bent starts. No saddle's vibrations were calculated. The search lets the guest push out a host atom that stays near, but adds no other defect to the ideal crystal. This is diffusion through the perfect lattice, while in a real film grain boundaries are often much faster.", "definitions": "The migration barrier is the highest saddle of the lowest path found on which the guest can travel without end, over the defect's lowest form. The highest saddle over the guest's own element is the solution energy plus the barrier. The guest comes from hexagonal close-packed Ru. The host's formation energy takes its carbon from diamond. A relaxation volume is by how much the defect would swell the crystal at a fixed shape (which the bulk modulus also assumes), and directions are on the conventional cell's three axes.", "known_errors": "Interstitials' barriers in compounds haven't been checked against measurements. In tests, a final mesh 1.6 times as dense moved 9 barriers by 0.01 eV on average (0.4% of their size, and 0.03 eV at most), and 21 vacancies' formation energies by 0.03 eV on average (1.4% of their size, and 0.13 eV at most). Cells of twice the size moved 14 barriers by 0.09 eV on average (3.0% of their size, and 0.39 eV at most), and 12 vacancies' formation energies by 0.07 eV on average (2.3% of their size, and 0.29 eV at most). VASP in our DFT code's place moved 7 barriers by 0.01 eV on average (0.3% of their size, and 0.02 eV at most), and 4 vacancies' formation energies by 0.01 eV on average (0.3% of their size, and 0.02 eV at most). The search can miss a lower path or form. Of 53 routes that a test searched again, twice as hard and with other potentials, 4 ended with a saddle or a resting form over 0.1 eV lower, and 2 with one that much higher, by up to 23% of the barrier. ", "host": {"name": "hexagonal MoC", "structure": "WC type", "space_group": "P-6m2 (187)", "r²SCAN lattice constants, Å": [2.912, 2.912, 2.817], "r²SCAN bulk modulus, GPa": 365, "supercell": "128 sites, at least 11.27 Å from their images", "formation energy, eV per atom": {"r²SCAN": -0.21, "PBEsol": -0.23, "RPBE": -0.18, "optB86b-vdW": -0.23, "r²SCAN in VASP": -0.21}, "r²SCAN mean Bader charges, e": {"Mo": 1.34, "C": -1.34}, "r²SCAN chemical potentials, in eV from the pure elements'": {"Mo-rich": {"Mo": 0.0, "C": -0.43}, "C-rich": {"Mo": -0.43, "C": 0.0}}}, "values": {"migration barrier, eV": {"r²SCAN": 1.02, "PBEsol": 1.27, "RPBE": 0.99, "optB86b-vdW": 1.06, "HSE06": 1.24, "r²SCAN in VASP": 1.01}, "solution energy, eV": {"r²SCAN": 9.06, "PBEsol": 8.96, "RPBE": 8.76, "optB86b-vdW": 8.96, "r²SCAN in VASP": 9.08}, "highest saddle over the guest's own element, eV": {"r²SCAN": 10.08, "PBEsol": 10.23, "RPBE": 9.75, "optB86b-vdW": 10.02, "r²SCAN in VASP": 10.09}, "directions": "That barrier is for travel within the (0 0 1) plane or any equivalent.", "migration barrier in all three dimensions (an upper bound), eV": {"r²SCAN": 2.86, "PBEsol": 3.25, "RPBE": 2.87, "optB86b-vdW": 2.99, "r²SCAN in VASP": 2.88}, "agreement": "r²SCAN, PBEsol, RPBE and optB86b-vdW put the migration barrier from 0.99 to 1.27 eV, a spread of 27% of r²SCAN's value."}, "rates": {"about": "Each is log₁₀ of a rate in s⁻¹, as ν exp(−E/kT) with that functional's energy. ν is 13 THz, the frequency in a sine-shaped well of the limiting hop's r²SCAN height, length and mass. That leaves out the entropy and the number of equivalent hops, which can add two or more decades, and an error of 0.1 eV is 0.75 decades at 400 °C.", "one interstitial's passages over the highest saddle": {"100 °C": {"r²SCAN": -0.6, "PBEsol": -4.1, "RPBE": -0.3, "optB86b-vdW": -1.2}, "400 °C": {"r²SCAN": 5.5, "PBEsol": 3.6, "RPBE": 5.7, "optB86b-vdW": 5.2}, "800 °C": {"r²SCAN": 8.3, "PBEsol": 7.1, "RPBE": 8.5, "optB86b-vdW": 8.1}}}, "the lowest form, in r²SCAN": {"form": "The guest lies off the sites, 0.95 Å from the nearest. Empty or shared site: C (0.9 Å from the guest). An atom of C (2.3 Å from the guest) lies off the sites, 1.55 Å from an atom of C.", "guest's nearest atoms' distances, Å": {"C": [2.17, 2.18, 2.26], "Mo": [2.32, 2.32, 2.33, 2.33, 2.81, 2.81]}, "guest's Bader charge, e": -0.29, "guest's Bader volume, Å³": 13.1, "guest's moment, μB": 0.0, "relaxation volume, Å³": 18.3, "atoms around the guest (x y z from it, Å)": "C -2.11 0.50 0.00; C -0.68 -2.07 0.00; C 2.21 -0.47 0.00; Mo -0.76 1.54 1.56; Mo -0.76 1.54 -1.56; Mo 0.88 -1.41 1.64; Mo 0.88 -1.41 -1.64; Mo -2.12 -1.19 1.42; Mo -2.12 -1.19 -1.42; Mo 2.20 1.34 1.45; Mo 2.20 1.34 -1.45; C 0.80 0.52 2.87; C 0.80 0.52 -2.87; C 2.34 -2.02 0.00; C -0.69 3.09 0.00"}, "the highest saddle, in r²SCAN": {"on a hop in which": "an atom of C moves 1.54 Å", "guest's nearest atoms' distances, Å": {"C": [1.94, 1.94, 2.03], "Mo": [2.29, 2.29, 2.45, 2.45, 2.45, 2.45]}, "guest's Bader charge, e": -0.24, "guest's Bader volume, Å³": 11.7, "guest's moment, μB": 0.0, "relaxation volume, Å³": 22.2, "atoms around the guest (x y z from it, Å)": "C 0.50 -1.87 0.00; C -1.38 1.36 0.00; C 1.75 1.02 0.00; Mo -1.45 -0.83 -1.56; Mo -1.45 -0.83 1.56; Mo 1.77 -0.81 -1.48; Mo 1.77 -0.81 1.48; Mo 0.18 1.94 1.48; Mo 0.18 1.94 -1.48; C -2.77 -1.59 0.00; C 0.16 -1.62 -2.83; C 0.17 -1.62 2.83; C -1.32 0.96 2.83; C -1.32 0.96 -2.83; C 1.65 0.96 -2.84; C 1.65 0.96 2.84"}, "path": {"about": "Energies here are r²SCAN's with the quicker settings, over form A, which is the lowest with the final ones. These hops can be repeated without end, and each round advances the guest by 2.91 Å along [1 1 0] on average.", "forms": {"A": {"energy, eV": 0.0, "form": "The guest lies off the sites, 0.95 Å from the nearest. Empty or shared site: C (0.9 Å from the guest). An atom of C (2.3 Å from the guest) lies off the sites, 1.55 Å from an atom of C."}, "B": {"energy, eV": 0.25, "form": "The guest is on a site of C, 0.5 Å from its centre. An atom of C (2.1 Å from the guest) lies off the sites, 1.59 Å from an atom of C."}, "C": {"energy, eV": 0.66, "form": "The guest lies off the sites, 1.36 Å from the nearest."}}, "hops": [{"from": "A", "to": "B", "in which": "the guest moves 0.97 Å", "top, eV": 0.46}, {"from": "B", "to": "A", "in which": "the guest moves 0.97 Å", "top, eV": 0.46}, {"from": "A", "to": "C", "in which": "an atom of C moves 1.54 Å", "top, eV": 1.06}, {"from": "C", "to": "C", "in which": "an atom of C moves 0.99 Å", "top, eV": 0.76}, {"from": "C", "to": "A", "in which": "an atom of C moves 1.54 Å", "top, eV": 1.06}]}, "run_times": ["r²SCAN relaxation of the perfect supercell, in our DFT code (128 atoms): 54 s on 16 vCPUs (AMD EPYC).", "r²SCAN single points at the full cutoff, on the fine mesh with a search for lower electronic states, and on the coarse mesh, in our DFT code, 4 runs (128 to 129 atoms): 450 to 1,729 s each on 16 vCPUs (AMD EPYC, Intel Xeon).", "single points in PBEsol, RPBE, optB86b-vdW, in our DFT code, 2 runs (128 to 129 atoms): 96 to 604 s each on 8 vCPUs (AMD EPYC).", "relaxations of a reference crystal or molecule in each functional, in our DFT code, 8 runs (1 to 8 atoms): 5 to 15 s each on 8 vCPUs (AMD EPYC).", "a search for forms and paths with the learned potential PET-OMat-S 1.0, which only proposes structures (129 atoms): 9,899 s on 8 vCPUs (AMD EPYC).", "a stretch of the search for the lowest path, which is many r²SCAN relaxations and elastic bands, in our DFT code, 10 runs (129 atoms): 1,423 to 4,372 s each on 16 vCPUs (AMD EPYC, Intel Xeon).", "single points in HSE06, in our DFT code (129 atoms): 47 s on one H100."]}